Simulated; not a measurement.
{"material": "amorphous Si₇₀Mg₃₀ oxynitride with 24% N", "family": "silicate, aluminate and oxynitride glasses", "design": {"Al": 0, "Mg": 30, "Sr": 0, "La": 0, "Y": 0, "Sc": 0, "Ta": 0, "Ti": 0, "nitrogen": 24}, "nominal_atomic_percent": {"Si": 27.8, "Mg": 11.91, "O": 45.82, "N": 14.47}, "method": "One small cell of this glass, which a learned potential quenched from the melt. r²SCAN in the DFT code relaxed the atoms without spin, in a cell whose volume the potential had set, and HSE06 was run on the result. A gap lies between a cell's highest filled and lowest empty levels at Γ, so tail and defect states count. The formation energy is from the elements' crystals and O₂ and N₂ molecules, with no correction. The quench is many orders of magnitude faster than any real melt's, and the glass has no hydrogen or pores, so a deposited film may be denser or lighter. This composition may crystallise, unmix or lose nitrogen when it is really melted.", "check_against_measurements": "None of these values has been checked against measurements.", "atoms_in_the_cell": {"Mg": 10, "N": 12, "O": 38, "Si": 23}, "shows_crystalline_order": false, "formation_energy_ev_per_atom": -2.403, "r2scan_gap_ev": 3.456, "hse06_gap_ev": 4.373, "relaxation": {"converged": true, "steps": 6, "energy_change_ev": -0.099, "largest_force_left_ev_per_angstrom": 0.067}, "structure_from_the_learned_potential": {"cubic_cell_side_angstrom": 10.152, "positions_angstrom": {"Mg": [[6.678, 6.757, 8.441], [8.218, 1.761, 0.898], [7.935, 4.567, 1.175], [6.11, 9.823, 6.831], [1.478, 9.207, 6.147], [3.406, 3.351, 4.937], [7.098, 7.494, 1.56], [4.761, 5.635, 5.531], [5.531, 2.703, 2.355], [7.132, 7.245, 4.381]], "N": [[0.293, 4.865, 3.312], [9.09, 0.625, 4.411], [9.748, 8.43, 5.857], [8.638, 3.432, 4.937], [9.209, 5.64, 5.892], [5.495, 7.038, 3.041], [5.29, 8.714, 0.933], [2.193, 7.465, 5.062], [3.501, 6.114, 6.94], [7.292, 4.039, 7.407], [7.817, 9.535, 1.36], [5.447, 9.873, 3.108]], "O": [[0.968, 6.726, 7.341], [4.519, 0.086, 5.761], [5.274, 5.206, 8.6], [2.795, 4.862, 9.318], [8.33, 6.704, 2.928], [0.911, 2.159, 3.321], [5.333, 2.366, 8.482], [4.085, 0.181, 9.376], [0.851, 0.369, 7.441], [5.837, 8.58, 8.36], [7.34, 2.009, 2.762], [6.652, 5.693, 5.446], [9.37, 3.144, 1.554], [9.755, 5.84, 0.998], [9.382, 5.003, 8.946], [7.513, 6.387, 0.051], [7.604, 3.234, 9.883], [1.433, 9.775, 4.062], [0.668, 7.556, 2.738], [1.791, 3.717, 1.375], [1.528, 4.63, 5.615], [3.066, 8.391, 2.578], [9.312, 0.496, 9.628], [0.149, 0.06, 1.825], [4.136, 4.836, 3.895], [6.607, 1.432, 5.109], [5.915, 1.276, 0.747], [8.341, 0.32, 7.101], [8.61, 7.148, 8.09], [3.954, 2.771, 0.5], [9.726, 8.061, 10.151], [3.905, 5.339, 1.382], [4.358, 2.051, 3.821], [9.496, 2.518, 8.075], [4.739, 3.748, 6.365], [6.199, 4.521, 2.182], [3.739, 7.418, 9.323], [7.174, 8.864, 5.453]], "Si": [[9.123, 6.516, 9.698], [8.624, 9.608, 5.654], [7.952, 1.948, 4.273], [10.107, 4.542, 4.94], [0.317, 0.614, 3.367], [7.809, 4.641, 5.896], [6.263, 10.018, 1.594], [2.051, 6.239, 6.18], [9.614, 7.058, 6.776], [3.732, 5.959, 8.546], [3.085, 4.199, 0.602], [1.85, 8.192, 3.639], [0.549, 3.458, 2.34], [5.163, 0.778, 4.474], [9.339, 9.479, 0.675], [9.627, 0.89, 8.027], [4.733, 1.629, 9.768], [9.858, 6.293, 2.557], [4.659, 8.418, 2.545], [4.674, 8.754, 9.496], [4.952, 5.47, 2.644], [8.492, 3.68, 8.612], [5.622, 3.781, 7.694]]}}, "structure_relaxed_by_dft": {"cubic_cell_side_angstrom": 10.152, "positions_angstrom": {"Mg": [[6.705, 6.705, 8.452], [8.228, 1.777, 0.887], [7.926, 4.568, 1.241], [6.125, 9.804, 6.844], [1.432, 9.209, 6.17], [3.446, 3.346, 4.955], [7.087, 7.489, 1.551], [4.749, 5.662, 5.512], [5.535, 2.684, 2.366], [7.199, 7.227, 4.376]], "N": [[0.28, 4.858, 3.305], [9.064, 0.617, 4.396], [9.724, 8.431, 5.856], [8.639, 3.435, 4.953], [9.186, 5.671, 5.854], [5.497, 7.037, 3.054], [5.279, 8.702, 0.936], [2.186, 7.451, 5.06], [3.484, 6.101, 6.939], [7.297, 4.103, 7.432], [7.806, 9.515, 1.343], [5.467, 9.886, 3.112]], "O": [[0.952, 6.723, 7.336], [4.547, 0.081, 5.769], [5.246, 5.213, 8.612], [2.759, 4.863, 9.324], [8.343, 6.675, 2.882], [0.874, 2.15, 3.327], [5.358, 2.366, 8.463], [4.134, 0.176, 9.324], [0.822, 0.386, 7.45], [5.853, 8.536, 8.368], [7.38, 2.049, 2.749], [6.638, 5.686, 5.421], [9.413, 3.151, 1.498], [9.821, 5.827, 0.976], [9.415, 5.0, 8.942], [7.543, 6.357, 0.064], [7.6, 3.271, 9.903], [1.413, 9.771, 4.069], [0.662, 7.576, 2.739], [1.85, 3.68, 1.421], [1.5, 4.623, 5.627], [3.072, 8.413, 2.607], [9.274, 0.508, 9.626], [0.126, 0.073, 1.811], [4.093, 4.846, 3.897], [6.613, 1.47, 5.101], [5.913, 1.272, 0.752], [8.307, 0.31, 7.094], [8.62, 7.145, 8.101], [3.987, 2.784, 0.471], [9.726, 8.061, 0.004], [3.924, 5.346, 1.373], [4.367, 2.035, 3.833], [9.446, 2.516, 8.071], [4.767, 3.759, 6.361], [6.184, 4.513, 2.231], [3.727, 7.42, 9.318], [7.152, 8.874, 5.432]], "Si": [[9.149, 6.498, 9.704], [8.602, 9.605, 5.643], [7.959, 1.96, 4.273], [10.092, 4.548, 4.945], [0.294, 0.595, 3.366], [7.804, 4.661, 5.896], [6.26, 10.005, 1.588], [2.031, 6.235, 6.183], [9.605, 7.065, 6.776], [3.703, 5.952, 8.545], [3.098, 4.2, 0.602], [1.845, 8.189, 3.648], [0.553, 3.453, 2.336], [5.186, 0.782, 4.492], [9.327, 9.48, 0.658], [9.595, 0.893, 8.019], [4.757, 1.628, 9.753], [9.882, 6.292, 2.528], [4.664, 8.429, 2.565], [4.691, 8.734, 9.494], [4.939, 5.467, 2.665], [8.494, 3.703, 8.631], [5.627, 3.8, 7.697]]}}, "run_times": ["a learned potential's quench at 7 K/ps in LAMMPS, 4 melts to a run, 4 runs (400 to 401 atoms): 3,990 to 4,203 s each on 4 vCPUs (AMD EPYC).", "a learned potential's quench of 6 small cells in LAMMPS (83 atoms): 349 s on 4 vCPUs (AMD EPYC).", "r²SCAN relaxation, 6 runs (81 to 83 atoms): 27 to 75 s each on 16 vCPUs (Intel Xeon).", "r²SCAN single point, 6 runs (81 to 83 atoms): 7 to 14 s each on 16 vCPUs (Intel Xeon).", "HSE06 single point, 6 runs (81 to 83 atoms): 15 to 47 s each on 16 vCPUs (Intel Xeon)."]}